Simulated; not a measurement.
{"series": "Core-level shifts of the host's atoms around an interstitial guest next to a vacancy of Zr in zircon, ZrSiO₄", "what_changes": "the guest and the charge, and with them at times the shape or the kind of site", "about": "These values are gathered from the members' own records, and the series may have further members that aren't given here. A pair of members is compared in the methods that have both. The methods disagree on it if two put it in opposite orders, each by more than any stated margin, and it's otherwise too close to tell if one is within that margin. Signs are counted likewise. A percentage is null where the mean size is within the margin. Agreement between methods doesn't show that they're right.", "quantities": [{"quantity": "the O 1s shift of any O that is bonded to H, or else of the defect's own O, or else of the one whose bonds it changes most, or if our count of bonds finds none, of the one within 5.5 Å that has the largest initial-state shift, against its own site in the perfect crystal (or, if it's on none, the mean of the sites), in eV", "methods_and_checks": ["Each is a ΔSCF shift in VASP, with a whole core hole, on r²SCAN's structure in a cell of 180 sites, and is positive for a higher binding energy. A small v is a vacancy. This method missed its lab check: r²SCAN's shifts of hosts' atoms were a mean 56% off those measured for the same bonds at surfaces, at interfaces and in films, mostly too large at charged defects and too small at neutral ones, and its shifts of guests were 89% off. That of Si–H in silicon had the wrong sign, and no metal's line was checked."], "members": [{"member": "v_Zr–H_i(-1)", "note": "The O is on or near a site of its own, 1.0 Å from the nearest part of the defect, and has 1 H at 0.98 Å, 1 Si at 1.64 Å and 1 Zr at 2.31 Å. Another O's initial-state shift in r²SCAN is the other way, -1.50 eV against this one's +0.63.", "r²SCAN": 1.34, "HSE06": 1.32, "PBEsol": 1.22}, {"member": "v_Zr–H_i(-3)", "note": "The O is on or near a site of its own, 1.0 Å from the nearest part of the defect, and has 1 H at 0.98 Å, 1 Si at 1.64 Å and 1 Zr at 2.27 Å. Another O shifts the other way, by -2.00 eV in r²SCAN.", "r²SCAN": 1.03, "HSE06": 1.01, "PBEsol": 0.92}], "agreement": {"margin": 0.1, "all methods": {"on_each_member's_sign": {"agree": 2, "disagree": 0}, "on_each_pair's_order": {"agree": 1, "disagree": 0}}, "HSE06 against r²SCAN": {"on_each_member's_sign": {"agree": 2, "disagree": 0}, "on_each_pair's_order": {"agree": 1, "disagree": 0}, "mean_difference": -0.02, "mean_absolute_difference_as_percent_of_the_mean_size": 1.7, "mean_absolute_difference_in_changes_between_members_as_percent_of_their_mean_size": 0.0}, "PBEsol against r²SCAN": {"on_each_member's_sign": {"agree": 2, "disagree": 0}, "on_each_pair's_order": {"agree": 1, "disagree": 0}, "mean_difference": -0.115, "mean_absolute_difference_as_percent_of_the_mean_size": 9.7, "mean_absolute_difference_in_changes_between_members_as_percent_of_their_mean_size": 3.2}}}, {"quantity": "the Zr 3d shift of the defect's own Zr, or else of the one whose bonds it changes most, or if our count of bonds finds none, of the one within 5.5 Å that has the largest initial-state shift, against its own site in the perfect crystal (or, if it's on none, the mean of the sites), in eV", "methods_and_checks": ["Each is a ΔSCF shift in VASP, with a whole core hole, on r²SCAN's structure in a cell of 180 sites, and is positive for a higher binding energy. A small v is a vacancy. This method missed its lab check: r²SCAN's shifts of hosts' atoms were a mean 56% off those measured for the same bonds at surfaces, at interfaces and in films, mostly too large at charged defects and too small at neutral ones, and its shifts of guests were 89% off. That of Si–H in silicon had the wrong sign, and no metal's line was checked."], "members": [{"member": "v_Zr–H_i(-1)", "note": "The Zr is on or near a site of its own, 3.6 Å from the nearest part of the defect, and has 7 O at 1.98 to 2.24 Å.", "r²SCAN": -0.46, "HSE06": -0.47, "PBEsol": -0.44}, {"member": "v_Zr–H_i(-3)", "note": "The Zr is on or near a site of its own, 3.5 Å from the nearest part of the defect, and has 8 O at 1.98 to 2.44 Å. It was chosen for its initial-state shift.", "r²SCAN": -1.18, "HSE06": -1.21, "PBEsol": -1.14}], "agreement": {"margin": 0.1, "all methods": {"on_each_member's_sign": {"agree": 2, "disagree": 0}, "on_each_pair's_order": {"agree": 1, "disagree": 0}}, "HSE06 against r²SCAN": {"on_each_member's_sign": {"agree": 2, "disagree": 0}, "on_each_pair's_order": {"agree": 1, "disagree": 0}, "mean_difference": -0.02, "mean_absolute_difference_as_percent_of_the_mean_size": 2.4, "mean_absolute_difference_in_changes_between_members_as_percent_of_their_mean_size": 2.8}, "PBEsol against r²SCAN": {"on_each_member's_sign": {"agree": 2, "disagree": 0}, "on_each_pair's_order": {"agree": 1, "disagree": 0}, "mean_difference": 0.03, "mean_absolute_difference_as_percent_of_the_mean_size": 3.7, "mean_absolute_difference_in_changes_between_members_as_percent_of_their_mean_size": 2.8}}}]}